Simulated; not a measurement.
{"formula": "Fr3Rb2Br5", "space_group": "C2/m", "property": "effective masses", "method": {"name": "r²SCAN+rVV10 without spin–orbit coupling or phonons, as the bare bands' conductivity masses, averaged over each edge's carriers at 300 K", "program": "The DFT code and BoltzTraP2 26.3.1"}, "notes": ["A carrier's mass is the harmonic mean over directions.", "The distance to the next band is the least at one k-point, among the states within 0.1 eV of the edge.", "Spin–orbit coupling on its heavy atoms can change the masses markedly.", "Coordinates of k are in the reciprocal axes of the conventional cell.", "The remaining notes are on the crystal's structure and ground state.", "Nearly all the compounds of Fr from which the hull is built are copies of like elements' compounds, so a missing competing phase is likelier than usual.", "The gap of a halide in r²SCAN+rVV10 is typically 25 to 35% too narrow, by our tests.", "With spin–orbit coupling a gap in r²SCAN+rVV10 is usually too narrow, so it needn't be nearer the real one than the gap without."], "caution": "Some of these results are doubtful; see the notes after them.", "values": {"electron_mass_mₑ": 0.36, "electron_masses_by_direction_mₑ": {"at 15° from the normal to the ab plane": 0.37, "across that direction": 0.35}, "electron_density_of_states_mass_mₑ": 0.35, "effective_density_of_conduction_states_at_300_K_per_cm3": 5.2e+18, "conduction_bottom_at": "Γ", "distance_to_the_next_conduction_band_eV": 1.37, "hole_mass_mₑ": 7.2, "hole_masses_by_direction_mₑ": {"at 3° from c": 5.8, "along b": 7.0, "at 3° from the normal to the bc plane": 9.6}, "hole_density_of_states_mass_mₑ": 17, "effective_density_of_valence_states_at_300_K_per_cm3": 1.8e+21, "valence_top_at": "Γ", "distance_to_the_next_valence_band_eV": 0.0}, "structure": {"cell": {"a": 16.715, "b": 5.045, "c": 12.509, "beta": 119.87}, "sites": [["Fr", "2a", 0, 0, 0], ["Fr", "4i", 0.2092, 0, 0.7967], ["Rb", "4i", 0.4021, 0, 0.5926], ["Br", "2c", 0, 0, 0.5], ["Br", "4i", 0.1939, 0, 0.3195], ["Br", "4i", 0.4053, 0, 0.1162]], "relaxed_in": "r²SCAN+rVV10", "starting_structure": "a guess, made by putting other elements into another crystal's structure, with its cell estimated from like compounds, by learned potentials and a fit to DFT's volumes"}, "ground_state": {"method": "r²SCAN+rVV10", "program": "dft", "energy_above_hull_meV_per_atom": 41, "magnetic_order": "none"}, "notes_on_the_results": {"notes": ["With spin–orbit coupling the valence top is at the zone-boundary point k = (0.5, 0.5, 0), so the holes' masses may differ from these.", "The interpolation failed our checks on a uniform k-mesh of 108 points, so these masses are from one of 400, with any finer points near the band edges."], "on_the_method": {"known_error": "We have no test on bands as narrow as its holes', whose masses depend strongly on the functional, and whose real carriers often hop as small polarons, while in our tests the electrons' masses of 12 semiconductors were 8% off HSE06's."}}, "run_times": {"this_property": ["r²SCAN+rVV10 single point with band energies, 12 runs (10 atoms, 20 k-points): from 26 s (bands at 35 k-points) to 2.1 min (bands at 780 k-points) on 16 vCPUs (Intel Xeon), summing to 14 min.", "BoltzTraP2, band interpolation and Boltzmann transport (10 atoms, 14 bands, 684 irreducible k-points): 17 s on 4 vCPUs (AMD EPYC).", "BoltzTraP2, band interpolation and Boltzmann transport (10 atoms, 14 bands, 2,396 irreducible k-points): 2.5 min on 32 vCPUs (AMD EPYC).", "Together these used 5.0 vCPU-hours."]}}